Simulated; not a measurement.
{"reaction": "B(CH3)3 + SiCl(CH3)3 → BCl(CH3)2 + Si(CH3)4", "what": "Exchange of ligands in the gas: CH3 on B changes places with Cl on the Si of SiCl(CH3)3.", "about": "One reaction of two uncharged molecules in the gas. The first is a precursor for atomic layer or chemical vapour deposition, a fragment of one or the product of its earlier exchanges, and the other a co-reactant, etchant, by-product or radical that it may meet. Such reactions run where doses overlap, and are only analogues of those on a surface. The reaction was listed by rule, so the same pair may react faster in another way, and its molecules may never have been made. Each is taken as a monomer, though some, such as BH3 and many of Al's, dimerise. Formulas show which atoms are joined, and no multiple bonds.", "method": {"program": "PySCF 2.15.1, in Gaussian basis sets with density fitting. Elements beyond Kr have scalar-relativistic core potentials, and lighter ones no relativity.", "search": "The learned potential OrbMol-v2 searched each molecule's shapes, conformers and spins. It sought the path from random guesses with the bonds half made, and by drawing the free molecules together, and followed each saddle down on both sides. Isomers of one complex are taken to interconvert freely.", "structures": "The lowest few forms of each molecule and the lowest path's saddles were relaxed in ωB97X-D3(BJ), in def2-TZVP with def2-SVP on C and H. So were that path's intermediates, and the reactants' complex and the deepest one where the potential binds them by over 34 kJ/mol, in one whole spin. That functional also gave the harmonic vibrations (by finite differences), the dipoles, the Mayer bond orders and the Hirshfeld charges, whose free atoms are spherical, spin-restricted Hartree–Fock ones.", "energies": "Single points on those structures in def2-TZVPD, with no counterpoise correction. ωB97M-V is the main method, and each molecule has the spin that is lowest in it. Open shells are unrestricted, and so is a singlet saddle, pair's complex or molecule with a partly filled d shell, where ωB97X-D3(BJ) finds that lower. Those states were tested for stability only in that functional, from which the others start. The d⁰ molecules of Cr, Ru and Os were tested too, unless a doubt says otherwise, but are taken as open shells only where all four functionals prefer that by 8 kJ/mol or more, since exact exchange favours it. Other singlet molecules are restricted and untested. r²SCAN has no exact exchange, and usually puts barriers too low. Spin–orbit coupling is left out, but for the levels of free O, OH and halogen atoms, which are from separate first-order PBE0 runs in our DFT code.", "CCSD(T)": "On restricted Hartree–Fock orbitals with a frozen core, in def2-TZVPP, plus MP2's change on going to def2-QZVPP. It isn't extrapolated to a complete basis. Transition metals' outer s and p shells, and the d shells of Ga to Br and In to I, are correlated in these valence bases with no counterpoise correction, which overbinds their saddles and complexes (by up to 26 kJ/mol, or 39%, in a few tests in MP2).", "thermal_terms": "Ideal gases at 1 bar, of rigid rotors with unscaled harmonic vibrations, each in one conformer. The entropy of modes under about 100 cm⁻¹ is damped by Grimme's formula. All the methods share these terms.", "rates": "Transition-state theory from the free reactants over each saddle, with Eckart's tunnelling. That is in series with their meeting, as hard spheres 5 Å across, and with the products' parting, by detailed balance with such a meeting (or for a single product, with its falling apart at kT/h). They're forward rates, in the limit of high pressure, with any complex in a steady state. An error of 10 kJ/mol changes one eightfold at 300 °C. The shared entropies' error can be tenfold too, and isn't in the spread."}, "known_errors": ["Against measurements on small molecules, ωB97M-V missed three of our five marks. Its reaction enthalpies are off by 7 kJ/mol on average (8%) in 27 cases with no transition metal, which passed, and by 20 (24%) in 14 with one, which missed. Its 16 rates of abstraction are off threefold on average, which passed. Its 12 other rates are off twentyfold, and their changes between like cases by 106%, which missed. The worst are its only two of transition metals: Ti(NMe2)4 with NH3 is ten million times too slow, for no known reason, and Fe(CO)4 with H2, which changes spin, 20,000 times too fast. Its 20 activation energies are off by 7 kJ/mol (42%), which missed. In that order CCSD(T), which lacks that Ti case, is off by 6%, 16%, elevenfold, eightfold and 21%. Four more cases have no calculated rate. Nearly all the rates are of silanes and germanes, and none is of Mo, W, Ru, Rh or Ir, nor of an exchange between centres, a silylation, an addition to an oxo or a transfer of O.", "In 47 random cases with a rate, most of them small, a separate search from other random starts gave one over ten times higher in 1 (2%), by 300,000 times, and over ten times lower in 2.", "DFT refines only the potential's lowest saddle for a stage, unless that fails. "], "molecules": {"B(CH3)3": {"spin": "singlet", "reacting_bonds": ["B–C 1.58 Å, order 1.19"], "charges_e": ["B +0.20"], "dipole_D": 0.02, "symmetry_number": 6}, "SiCl(CH3)3": {"spin": "singlet", "reacting_bonds": ["Si–Cl 2.08 Å, order 1.09"], "charges_e": ["Si +0.39"], "dipole_D": 2.32, "symmetry_number": 3}, "BCl(CH3)2": {"spin": "singlet", "reacting_bonds": ["B–Cl 1.78 Å, order 1.27"], "charges_e": ["B +0.20"], "dipole_D": 1.7, "symmetry_number": 2}, "Si(CH3)4": {"spin": "singlet", "reacting_bonds": ["Si–C 1.88 Å, order 1.12"], "charges_e": ["Si +0.39"], "dipole_D": 0.0, "symmetry_number": 12}}, "reaction_enthalpy_at_298_K_kJ_mol": {"ωB97M-V": 17.0, "PW6B95-D3(BJ)": 15.9, "PBE0-D3(BJ)": 15.6, "r²SCAN-D4": 16.0, "CCSD(T)": 14.3, "range": "2.7 kJ/mol, 17% of their mean size", "signs": "agree"}, "of_which_zero_point_kJ_mol": 0.4, "reaction_entropy_at_298_K_J_mol_K": -5.7, "ωB97M-V_reaction_free_energy_at_1_bar_kJ_mol": {"100 °C": 18.7, "200 °C": 18.7, "300 °C": 18.6, "400 °C": 18.5}, "paths": [{"whole_spin": "singlet", "tries": 128, "path": "The lowest found. A lower one may exist.", "stages": [{"saddle_between": "the reactants' complex and the products' complex, by descents on the potential, whose saddle is like this one", "imaginary_mode_cm-1": "102i", "enthalpy_over_the_free_reactants_at_298_K_kJ_mol": {"ωB97M-V": 178.7, "PW6B95-D3(BJ)": 175.6, "PBE0-D3(BJ)": 171.8, "r²SCAN-D4": 177.9, "range": "6.9 kJ/mol, 4% of their mean size", "signs": "agree"}, "of_which_zero_point_kJ_mol": 8.6, "entropy_at_298_K_J_mol_K": -193.8, "parting": ["B–C 1.65 Å, order 0.94", "Si–Cl 2.85 Å, order 0.30"], "forming": ["B–Cl 2.02 Å, order 0.80", "Si–C 2.27 Å, order 0.38"], "other_bonds_between_the_two": ["H–Si 1.95 Å, order 0.20", "H–Si 1.95 Å, order 0.20"], "charge_on_the_first_reactants_atoms_e": -0.14, "structure_Å": "C 0.00 0.00 0.00; H -0.47 0.79 0.62; H -0.02 -0.94 0.59; H -0.65 -0.16 -0.87; B 1.50 0.35 -0.44; C 2.23 -0.70 -1.41; H 1.64 -0.88 -2.33; H 2.34 -1.68 -0.91; H 3.23 -0.39 -1.74; C 2.45 0.84 0.81; H 1.84 1.63 1.31; H 2.76 0.17 1.63; H 3.41 1.13 0.31; C 4.34 3.38 -0.56; H 5.10 4.07 -0.16; H 4.85 2.48 -0.92; H 3.83 3.84 -1.42; Si 3.14 3.00 0.80; C 1.75 4.21 1.08; H 2.12 5.01 1.73; H 0.89 3.74 1.57; H 1.40 4.63 0.13; C 4.09 2.80 2.40; H 4.89 2.05 2.31; H 3.44 2.51 3.24; H 4.56 3.76 2.65; Cl 1.49 2.14 -1.36"}]}], "rates": {"°C": [100, 200, 300, 400], "log10_rate_constant_cm3_per_molecule_and_s": {"ωB97M-V": [-41.5, -36.0, -32.4, -29.8], "PW6B95-D3(BJ)": [-41.1, -35.7, -32.1, -29.6], "PBE0-D3(BJ)": [-40.6, -35.3, -31.8, -29.3], "r²SCAN-D4": [-41.4, -36.0, -32.4, -29.8], "range": [0.9, 0.7, 0.6, 0.5]}, "ωB97M-V_log10_chance_per_collision": [-32.1, -26.6, -23.1, -20.5], "ωB97M-V_limited_at_300_°C_by": "a saddle", "ωB97M-V_tunnelling_factor_at_the_highest_saddle": [1.0, 1.0, 1.0, 1.0]}, "run_times": ["search over shapes, conformers and spins, with the learned potential OrbMol-v2, 4 runs (10 to 17 atoms): 21 to 30 s each on 4 vCPUs (AMD EPYC).", "ωB97X-D3(BJ) relaxations and vibrations, and single points in four functionals, in PySCF, 2 runs (10 to 13 atoms): 163 to 238 s each on 4 vCPUs (AMD EPYC).", "ωB97X-D3(BJ) relaxations and vibrations, and single points in four functionals, in PySCF, 2 runs (14 to 17 atoms): 279 to 282 s each on 8 vCPUs (AMD EPYC, Intel Xeon).", "search for a reaction's path, with the learned potential OrbMol-v2, 2 runs (27 atoms): 1,080 to 1,356 s each on 16 vCPUs (AMD EPYC).", "ωB97X-D3(BJ) saddle search and vibrations, and single points in four functionals, in PySCF (27 atoms): 2,188 s on 8 vCPUs (AMD EPYC).", "CCSD(T) in a triple-zeta basis, and MP2 in that and a quadruple-zeta one, in PySCF, 2 runs (10 to 13 atoms): 216 to 343 s each on 8 vCPUs (AMD EPYC).", "CCSD(T) in a triple-zeta basis, and MP2 in that and a quadruple-zeta one, in PySCF, 2 runs (14 to 17 atoms): 504 to 1,135 s each on 16 vCPUs (AMD EPYC)."]}